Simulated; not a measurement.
{"material": "amorphous Si₆₀Al₂₆Y₈La₆ oxynitride with 6% N", "family": "silicate, aluminate and oxynitride glasses", "design": {"Al": 26, "Mg": 0, "Sr": 0, "La": 6, "Y": 8, "Sc": 0, "Ta": 0, "Ti": 0, "nitrogen": 6}, "nominal_atomic_percent": {"Si": 21.84, "Al": 9.46, "Y": 2.91, "La": 2.18, "O": 59.79, "N": 3.82}, "method": "One small cell of this glass, which a learned potential quenched from the melt. r²SCAN in the DFT code relaxed the atoms without spin, in a cell whose volume the potential had set, and HSE06 was run on the result. A gap lies between a cell's highest filled and lowest empty levels at Γ, so tail and defect states count. The formation energy is from the elements' crystals and O₂ and N₂ molecules, with no correction. The quench is many orders of magnitude faster than any real melt's, and the glass has no hydrogen or pores, so a deposited film may be denser or lighter. This composition may crystallise, unmix or lose nitrogen when it is really melted.", "check_against_measurements": "None of these values has been checked against measurements.", "atoms_in_the_cell": {"Al": 8, "La": 2, "N": 3, "O": 49, "Si": 17, "Y": 3}, "shows_crystalline_order": false, "formation_energy_ev_per_atom": -2.935, "r2scan_gap_ev": 4.146, "hse06_gap_ev": 5.1, "relaxation": {"converged": true, "steps": 7, "energy_change_ev": -0.11, "largest_force_left_ev_per_angstrom": 0.049}, "structure_from_the_learned_potential": {"cubic_cell_side_angstrom": 10.438, "positions_angstrom": {"Al": [[0.091, 1.364, 4.838], [7.33, 10.016, 7.583], [9.749, 0.159, 1.95], [7.082, 6.071, 3.183], [8.535, 2.56, 6.96], [6.279, 4.532, 5.151], [6.186, 9.926, 10.415], [0.901, 2.858, 1.805]], "La": [[5.655, 7.725, 5.773], [9.968, 5.141, 5.467]], "N": [[0.586, 1.266, 2.858], [2.353, 8.395, 9.731], [3.041, 10.04, 7.542]], "O": [[2.74, 5.406, 1.798], [0.351, 4.342, 2.408], [4.41, 1.591, 6.003], [3.482, 8.513, 1.949], [7.352, 2.212, 2.233], [0.316, 5.64, 7.606], [8.252, 4.418, 7.563], [1.339, 1.024, 6.016], [5.7, 0.135, 1.556], [8.442, 6.695, 2.183], [7.859, 5.19, 4.576], [9.077, 7.246, 9.512], [6.868, 2.831, 5.915], [5.998, 5.405, 6.699], [8.119, 3.794, 0.174], [9.814, 8.785, 2.308], [2.681, 2.575, 2.139], [0.598, 2.773, 0.081], [6.785, 6.207, 9.134], [7.194, 8.353, 0.741], [9.653, 0.585, 0.264], [7.017, 8.953, 8.979], [6.25, 0.782, 4.162], [8.039, 10.163, 2.425], [0.943, 0.682, 8.723], [9.595, 10.317, 4.829], [9.598, 2.535, 8.526], [9.695, 2.79, 5.543], [4.364, 1.687, 8.634], [5.473, 5.798, 4.091], [6.032, 3.638, 8.625], [0.339, 9.192, 7.04], [5.651, 10.141, 7.114], [3.332, 0.296, 3.442], [8.119, 8.734, 6.552], [5.185, 3.271, 4.258], [6.621, 1.023, 9.583], [1.549, 9.026, 3.71], [8.289, 0.876, 7.165], [4.492, 9.425, 9.974], [5.497, 2.975, 0.54], [9.968, 7.801, 4.907], [3.959, 8.401, 4.608], [6.954, 8.007, 3.514], [0.801, 6.636, 3.016], [0.642, 5.934, 0.256], [2.344, 0.159, 1.014], [6.477, 4.769, 2.013], [4.323, 7.636, 7.751]], "Si": [[6.991, 3.454, 1.216], [3.099, 9.219, 0.541], [4.357, 0.67, 7.328], [5.634, 2.309, 9.447], [6.737, 0.734, 2.605], [1.159, 5.63, 1.764], [3.569, 8.74, 8.583], [7.542, 7.568, 9.691], [10.352, 1.564, 9.604], [5.699, 1.983, 5.113], [2.32, 1.006, 2.429], [8.003, 8.277, 2.275], [1.411, 0.075, 7.294], [3.169, 9.092, 3.458], [0.309, 8.065, 3.47], [9.542, 9.118, 5.879], [6.765, 4.937, 8.049]], "Y": [[9.732, 4.559, 9.476], [0.637, 7.389, 8.833], [4.325, 4.284, 2.502]]}}, "structure_relaxed_by_dft": {"cubic_cell_side_angstrom": 10.438, "positions_angstrom": {"Al": [[0.07, 1.354, 4.843], [7.334, 10.003, 7.573], [9.728, 0.161, 1.947], [7.098, 6.083, 3.188], [8.531, 2.527, 6.954], [6.287, 4.536, 5.144], [6.199, 9.946, 10.421], [0.893, 2.846, 1.791]], "La": [[5.644, 7.724, 5.778], [9.951, 5.153, 5.508]], "N": [[0.562, 1.266, 2.849], [2.365, 8.389, 9.735], [3.055, 10.043, 7.539]], "O": [[2.721, 5.426, 1.828], [0.347, 4.321, 2.403], [4.402, 1.606, 5.995], [3.49, 8.511, 1.955], [7.348, 2.237, 2.238], [0.29, 5.669, 7.613], [8.274, 4.423, 7.551], [1.324, 1.018, 6.011], [5.689, 0.175, 1.551], [8.41, 6.681, 2.123], [7.867, 5.192, 4.572], [9.085, 7.328, 9.545], [6.881, 2.823, 5.92], [6.007, 5.409, 6.694], [8.152, 3.799, 0.204], [9.782, 8.773, 2.306], [2.667, 2.567, 2.177], [0.615, 2.742, 0.065], [6.825, 6.211, 9.121], [7.165, 8.375, 0.747], [9.651, 0.564, 0.256], [6.997, 8.955, 8.975], [6.227, 0.813, 4.144], [8.022, 10.187, 2.416], [0.918, 0.648, 8.707], [9.574, 10.313, 4.84], [9.577, 2.511, 8.535], [9.707, 2.791, 5.554], [4.4, 1.685, 8.626], [5.476, 5.812, 4.083], [6.084, 3.622, 8.614], [0.358, 9.168, 7.025], [5.662, 10.156, 7.096], [3.308, 0.277, 3.465], [8.122, 8.697, 6.558], [5.187, 3.298, 4.269], [6.657, 1.031, 9.589], [1.53, 9.007, 3.676], [8.328, 0.833, 7.148], [4.499, 9.457, 9.976], [5.512, 2.984, 0.532], [9.957, 7.792, 4.906], [3.902, 8.362, 4.632], [6.996, 8.0, 3.531], [0.765, 6.626, 3.01], [0.642, 5.914, 0.253], [2.354, 0.166, 1.021], [6.479, 4.773, 2.022], [4.358, 7.646, 7.785]], "Si": [[6.998, 3.474, 1.209], [3.111, 9.223, 0.544], [4.364, 0.676, 7.315], [5.663, 2.303, 9.449], [6.728, 0.765, 2.596], [1.133, 5.616, 1.767], [3.59, 8.748, 8.597], [7.546, 7.584, 9.693], [10.35, 1.543, 9.595], [5.694, 2.007, 5.112], [2.308, 0.997, 2.44], [8.0, 8.264, 2.266], [1.42, 0.063, 7.283], [3.156, 9.073, 3.469], [0.278, 8.053, 3.467], [9.537, 9.106, 5.884], [6.783, 4.948, 8.035]], "Y": [[9.758, 4.527, 9.446], [0.626, 7.38, 8.863], [4.335, 4.333, 2.502]]}}, "run_times": ["a learned potential's quench at 7 K/ps in LAMMPS, 4 melts to a run, 4 runs (399 to 401 atoms): 3,789 to 5,169 s each on 4 vCPUs (AMD EPYC).", "a learned potential's quench of 6 small cells in LAMMPS (77 atoms): 306 s on 4 vCPUs (AMD EPYC).", "r²SCAN relaxation, 6 runs (77 to 82 atoms): 21 to 100 s each on 16 vCPUs (AMD EPYC, Intel Xeon).", "r²SCAN single point, 6 runs (77 to 82 atoms): 6 to 12 s each on 16 vCPUs (AMD EPYC).", "HSE06 single point, 6 runs (77 to 82 atoms): 15 to 32 s each on 16 vCPUs (AMD EPYC, Intel Xeon)."]}